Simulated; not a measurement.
{"property": "how strain changes a point defect's energies", "host": "α-Al2O3", "formula": "Al2O3", "defect": "Zn on a site of Al", "symbol": "Zn_Al", "method": "Plane-wave PAW DFT, in a supercell of 190 sites with one k-point away from Γ, Gaussian smearing of 0.01 eV and no symmetry, at 0 K and without vibrations, dispersion or spin–orbit coupling. Each charge starts from its own lowest site, structure and spin, which a search of many sites, rebonded shapes and random moves had found in r²SCAN and HSE06, without strain and with an older build. HSE06 relaxed the atoms to 0.005 eV/Å without strain, and to 0.01 at each strain of the series. DD-r²SCAN, r²SCAN and HSEsol each moved the atoms again, without strain. Each method has its own lattice and elastic constants, and its cutoff's middle is 510 eV in HSE06, 570 eV in DD-r²SCAN, 570 eV in r²SCAN and 570 eV in HSEsol. DD-r²SCAN is a dielectric-dependent global hybrid on r²SCAN, whose 32.2% of exact exchange is the inverse of r²SCAN's optical permittivity. G₀W₀ gives only the slope of the host's gap, on r²SCAN's orbitals and lattice and among 4×4×4 k-points. Each relaxed cell was searched for lower electronic states, with an open shell's net spin held. A strained one starts from the unstrained structure and magnetic order, so another form may come lower under strain. Dipoles come from the stress less the perfect supercell's, averaged over the defect's own symmetry. Charged formation energies have Kumagai and Oba's correction, with r²SCAN's static permittivity and its slope in the strain. Their dipoles take the band edge's own slope, in place of the program's estimated offset.", "known_error": "Against measurements, and as a share of their mean size, HSE06 missed the volumes of 12 dopants in Si, Ge, GaAs and diamond by 20% on average, the pressure shifts of 16 levels in Si, Ge, GaAs and InP by 19%, and the traceless dipoles of 6 defects in Si and diamond by 26%, with every clear sign right. Most of those levels' shifts are largely the band's own. No other host was checked, and so no oxide or nitride.", "definitions": "Strain and stress are positive in tension. The conventional cell's a lies along x and its b in the plane of x and y, and tensors are listed as xx, yy, zz, yz, xz and xy. The elastic dipole is minus the formation energy's slope in the strain, with the atoms' chemical potentials fixed. The relaxation volume is that energy's slope in the pressure, where 1 Å³ is 6.24 meV/GPa. It's the crystal's change of volume at a fixed number of sites. An atom's listed neighbours are only its nearest, and may leave out bonds that are over about a tenth longer. A charged defect's values depend on where its electrons go, and have the Fermi level tied to the valence band's top unless they name the conduction band. Where a strain splits either edge, dipoles and slopes take its mean, while the series takes the highest valence state and the lowest conduction one. Under biaxial strain the crystal is a film on the named plane with a free face, and under uniaxial stress a bar along the named direction with free sides, both by linear elasticity. Slopes are for the printed orientation under each equivalent plane or direction. The series takes at each sign the one that lowers the energy most, as if the defect could turn. Each charge is oriented and turned by itself, so the difference of two charges' printed slopes needn't be a level's. The values hold only for the printed form and its copies under the host's symmetry. Any form on an unlike site or along an unlike bond wasn't strained, though it can lie close in energy and have slopes of the other sign.", "notes": ["All the methods share a supercell and k-point that needn't have the host's symmetry. Where an unpaired electron has nearly equal orbitals to choose from, that can pick one or turn the dipole.", "DD-r²SCAN has no value for the charge +1, since its spin was shared out differently.", "At a biaxial strain of +2% in HSE06, the charge +1 may have changed its form, as an atom moved 0.24 Å, its spin moved and its energy is 52 meV lower than the stresses account for.", "At a uniaxial strain of +1% in HSE06, the charge +1 may have changed its form, as its spin moved.", "DD-r²SCAN has no value for the charge 0, since its spin was shared out differently.", "At a volume change of +1.5% in HSE06, the charge 0 may have changed its form, as its spin moved.", "At a biaxial strain of +1% in HSE06, the charge 0 may have changed its form, as its spin moved.", "At a biaxial strain of +2% in HSE06, the charge 0 may have changed its form, as its spin moved."], "host_crystal": {"space_group": "R-3c", "a_b_c_Å": {"HSE06": [4.753, 4.753, 12.98], "DD-r²SCAN": [4.719, 4.719, 12.89], "r²SCAN": [4.759, 4.759, 12.996], "HSEsol": [4.73, 4.73, 12.906]}, "volume_per_atom_Å3": {"HSE06": 8.46, "DD-r²SCAN": 8.29, "r²SCAN": 8.5, "HSEsol": 8.34}, "bulk_modulus_GPa": {"HSE06": 258, "DD-r²SCAN": 277, "r²SCAN": 255, "HSEsol": 266}, "elastic_constants_in_HSE06_GPa": {"C11": 500, "C12": 166, "C13": 121, "C14": 21, "C24": -21, "C33": 503, "C44": 150, "C56": 21, "C66": 167}, "band_gap_eV": {"HSE06": 8.17, "DD-r²SCAN": 10.51, "r²SCAN": 7.15, "HSEsol": 8.29}, "gap_under_pressure_meV_per_GPa": {"HSE06": 51.3, "DD-r²SCAN": 50.2, "r²SCAN": 49.6, "HSEsol": 49.6, "G₀W₀": 56.8}, "dipole_to_add_per_unit_charge_for_the_conduction_band_in_HSE06_eV": [17.6, 17.6, 5.3, 0.0, 0.0, 0.0]}, "states": [{"charge": 1, "net_spin_μB": 2, "structure_in_HSE06": {"point_group_within_0.04_Å": "3", "in_words": "One Zn has 6 O at 1.92 to 2.07 Å, and lies on a site of Al, which in the perfect crystal has 6 neighbours at a mean 1.91 Å. The largest moments, in μB, are 0.32 on O, 0.32 on O, 0.32 on O and 0.21 on Zn.", "nearest_atoms_Å": ["Zn 0.00 0.00 0.00", "O 0.78 -1.57 -0.80", "O 0.97 1.46 -0.80", "O -1.75 0.11 -0.80", "O -0.71 -1.31 1.44", "O 1.49 0.04 1.44", "O -0.78 1.27 1.44"]}, "Bader_charges_and_volumes_in_HSE06": "Zn +1.49 e and 7.5 Å³; the perfect host's Al +2.59 e and 3.1 Å³; the perfect host's O -1.72 e and 12.0 Å³", "elastic_dipole_eV": {"HSE06": [4.8, 4.8, 11.9, 0.0, 0.0, 0.0], "r²SCAN": [4.0, 4.0, 11.9, 0.0, 0.0, 0.0], "HSEsol": [4.0, 4.0, 11.5, 0.0, 0.0, 0.0]}, "relaxation_volume_Å3": {"HSE06": 4.6, "r²SCAN": 4.3, "HSEsol": 4.0}, "relaxation_volume_with_the_Fermi_level_at_the_conduction_band_Å3": {"HSE06": 12.8, "r²SCAN": 12.2, "HSEsol": 12.0}, "slopes_of_the_formation_energy": {"meV_per_%_of_biaxial_strain": {"(0 0 1)": {"HSE06": -38, "r²SCAN": -23, "HSEsol": -23}}, "meV_per_%_of_strain_under_uniaxial_stress": {"[1 0 0], [0 1 0], [1 1 0]": {"HSE06": -13, "r²SCAN": -8, "HSEsol": -8}}}}, {"charge": 0, "net_spin_μB": 1, "structure_in_HSE06": {"point_group_within_0.04_Å": "1", "in_words": "One Zn has 6 O at 1.92 to 2.12 Å, and lies on a site of Al, which in the perfect crystal has 6 neighbours at a mean 1.91 Å. The largest moments, in μB, are 0.34 on O, 0.14 on Zn and 0.14 on O.", "nearest_atoms_Å": ["Zn 0.00 0.00 0.00", "O -0.78 1.57 0.78", "O -0.99 -1.47 0.77", "O 1.77 -0.13 0.79", "O 0.77 -1.28 -1.46", "O 0.72 1.31 -1.48", "O -1.51 -0.03 -1.49"]}, "Bader_charges_and_volumes_in_HSE06": "Zn +1.47 e and 7.6 Å³", "elastic_dipole_eV": {"HSE06": [8.7, 6.5, 6.4, -1.2, 1.6, 0.9], "r²SCAN": [7.9, 6.3, 6.2, -1.5, 0.6, 1.3], "HSEsol": [8.6, 5.1, 5.9, -0.2, 2.1, 0.0]}, "relaxation_volume_Å3": {"HSE06": 4.5, "r²SCAN": 4.2, "HSEsol": 3.9}, "slopes_of_the_formation_energy": {"meV_per_%_of_biaxial_strain": {"(0 0 1)": {"HSE06": -121, "r²SCAN": -112, "HSEsol": -108}}, "meV_per_%_of_strain_under_uniaxial_stress": {"[1 0 0]": {"HSE06": -59, "r²SCAN": -53, "HSEsol": -61}, "[0 1 0]": {"HSE06": -27, "r²SCAN": -19, "HSEsol": -30}, "[1 1 0]": {"HSE06": -42, "r²SCAN": -47, "HSEsol": -23}}}}, {"charge": -1, "net_spin_μB": 0, "structure_in_HSE06": {"point_group_within_0.1_Å": "3", "in_words": "One Zn has 3 O at 1.94 Å and 3 O at 2.18 Å, and lies 0.17 Å from a site of Al, which in the perfect crystal has 6 neighbours at a mean 1.91 Å.", "nearest_atoms_Å": ["Zn 0.00 0.00 0.00", "O -0.79 1.62 0.71", "O -1.01 -1.50 0.71", "O 1.80 -0.13 0.71", "O 0.78 -1.30 -1.57", "O -1.52 -0.02 -1.57", "O 0.74 1.32 -1.57"]}, "Bader_charges_and_volumes_in_HSE06": "Zn +1.38 e and 8.0 Å³", "elastic_dipole_eV": {"HSE06": [12.9, 12.9, 2.8, 0.0, 0.0, 0.0], "DD-r²SCAN": [13.4, 13.4, 2.9, 0.0, 0.0, 0.0], "r²SCAN": [12.5, 12.5, 2.3, 0.0, 0.0, 0.0], "HSEsol": [12.6, 12.6, 2.3, 0.0, 0.0, 0.0]}, "relaxation_volume_Å3": {"HSE06": 5.8, "DD-r²SCAN": 5.6, "r²SCAN": 5.6, "HSEsol": 5.4}, "relaxation_volume_with_the_Fermi_level_at_the_conduction_band_Å3": {"HSE06": -2.4, "DD-r²SCAN": -2.5, "r²SCAN": -2.4, "HSEsol": -2.6}, "slopes_of_the_formation_energy": {"meV_per_%_of_biaxial_strain": {"(0 0 1)": {"HSE06": -245, "DD-r²SCAN": -253, "r²SCAN": -239, "HSEsol": -240}}, "meV_per_%_of_strain_under_uniaxial_stress": {"[1 0 0], [0 1 0], [1 1 0]": {"HSE06": -86, "DD-r²SCAN": -89, "r²SCAN": -84, "HSEsol": -84}}}}], "levels": [{"transition": "(+1/0)", "above_the_valence_band_eV": {"HSE06": 0.57, "r²SCAN": 0.24, "HSEsol": 0.56}, "growth_of_its_distance_from_the_valence_band_meV_per_GPa": {"HSE06": -1, "r²SCAN": 0, "HSEsol": -1}, "growth_of_its_distance_from_the_conduction_band_meV_per_GPa": {"HSE06": 52, "r²SCAN": 50, "HSEsol": 50}}, {"transition": "(0/-1)", "above_the_valence_band_eV": {"HSE06": 1.03, "r²SCAN": 0.76, "HSEsol": 1.06}, "growth_of_its_distance_from_the_valence_band_meV_per_GPa": {"HSE06": 8, "r²SCAN": 8, "HSEsol": 9}, "growth_of_its_distance_from_the_conduction_band_meV_per_GPa": {"HSE06": 43, "r²SCAN": 41, "HSEsol": 41}}], "agreement_of_the_methods": "Each of the defect's volumes and slopes has 3 to 4 methods. Of the 16 that aren't close to zero, they agree on every sign, and their range is a median 9% of the largest size. They agree on the order of the charges' volumes.", "series_in_HSE06": {"hydrostatic_pressure": {"volume_change_%": [-1.5, 0.0, 1.5], "pressure_GPa": [3.99, 0.0, -3.74], "band_gap_eV": [8.369, 8.17, 7.973], "charge_+1": {"change_in_formation_energy_meV": [109, 0, -111], "the_same_at_the_conduction_band_meV": [308, 0, -308], "mean_distance_from_Zn_to_its_6_nearest_O_Å": [1.983, 1.997, 2.014]}, "charge_0": {"change_in_formation_energy_meV": [107, 0, -119], "mean_distance_from_Zn_to_its_6_nearest_O_Å": [2.004, 2.018, 2.066]}, "charge_-1": {"change_in_formation_energy_meV": [140, 0, -139], "mean_distance_from_Zn_to_its_3_nearest_O_Å": [1.927, 1.937, 1.948]}, "(+1/0)_above_the_valence_band_eV": [0.564, 0.566, 0.557], "(0/-1)_above_the_valence_band_eV": [1.063, 1.03, 1.011]}, "biaxial_strain_on_(0 0 1)": {"strain_%": [-2.0, -1.0, 0.0, 1.0, 2.0], "stress_GPa": [-13.01, -6.29, 0.0, 5.88, 11.37], "volume_change_per_unit_strain": 1.52, "band_gap_eV": [8.594, 8.408, 8.17, 7.843, 7.519], "rise_of_the_valence_top_beyond_its_mean_slope_meV": [222, 88, 0, -2, -6], "charge_+1": {"change_in_formation_energy_meV": [268, 118, 0, -47, -204], "the_same_at_the_conduction_band_meV": [692, 356, 0, -374, -855], "mean_distance_from_Zn_to_its_6_nearest_O_Å": [1.966, 1.98, 1.997, 2.017, 2.123]}, "charge_0": {"change_in_formation_energy_meV": [223, 116, 0, -148, -321], "mean_distance_from_Zn_to_its_6_nearest_O_Å": [1.988, 2.002, 2.018, 2.073, 2.096]}, "charge_-1": {"change_in_formation_energy_meV": [265, 157, 0, -243, -483], "mean_distance_from_Zn_to_its_3_nearest_O_Å": [1.916, 1.927, 1.937, 1.949, 1.961]}, "(+1/0)_above_the_valence_band_eV": [0.521, 0.563, 0.566, 0.465, 0.449], "(0/-1)_above_the_valence_band_eV": [1.072, 1.071, 1.03, 0.935, 0.868]}, "uniaxial_stress_along_[1 0 0]_unless_another_is_named": {"strain_%": [-1.0, 0.0, 1.0], "stress_GPa": [-4.3, 0.0, 4.23], "volume_change_per_unit_strain": 0.53, "band_gap_eV": [8.242, 8.17, 8.053], "rise_of_the_valence_top_beyond_its_mean_slope_meV": [40, 0, 0], "charge_+1": {"change_in_formation_energy_meV": [50, 0, -34], "the_same_at_the_conduction_band_meV": [123, 0, -151], "mean_distance_from_Zn_to_its_6_nearest_O_Å": [1.992, 1.997, 2.022]}, "charge_0": {"direction": ["[0 1 0]", null, "[1 0 0]"], "change_in_formation_energy_meV": [20, 0, -63], "mean_distance_from_Zn_to_its_6_nearest_O_Å": [2.009, 2.018, 2.02]}, "charge_-1": {"change_in_formation_energy_meV": [44, 0, -87], "mean_distance_from_Zn_to_its_3_nearest_O_Å": [1.934, 1.937, 1.941]}, "(+1/0)_above_the_valence_band_eV": [0.535, 0.566, 0.537], "(0/-1)_above_the_valence_band_eV": [1.054, 1.03, 1.006]}}, "run_times": ["HSE06 relaxation and search for lower states of the perfect supercell, in the DFT code (190 atoms): 35 s on one H200.", "HSE06 relaxation and search for lower states, in the DFT code, 3 runs (190 atoms): 1,769 to 4,061 s each on 8 vCPUs (AMD EPYC 9755, Intel Xeon).", "HSE06 relaxations and searches for lower states under strain of the perfect supercell, in the DFT code (190 atoms): 43 s on one H100.", "HSE06 relaxations and searches for lower states under strain of the perfect supercell, in the DFT code, 3 runs (190 atoms): 38 to 74 s each on one H200.", "HSE06 relaxations and searches for lower states under strain, in the DFT code, 3 runs (190 atoms): 8,267 to 18,705 s each on 8 vCPUs (Intel Xeon).", "HSE06 relaxation and search for lower states, in the DFT code (190 atoms): 48 s on one H100.", "DD-r²SCAN relaxation and search for lower states of the perfect supercell, in the DFT code (190 atoms): 36 s on one H200.", "DD-r²SCAN relaxation and search for lower states, in the DFT code, 3 runs (190 atoms): 42 to 76 s each on one H100.", "r²SCAN relaxation and search for lower states of the perfect supercell, in the DFT code (190 atoms): 118 s on 8 vCPUs (AMD EPYC).", "r²SCAN relaxation and search for lower states, in the DFT code, 3 runs (190 atoms): 141 to 544 s each on 8 vCPUs (AMD EPYC, Intel Xeon).", "HSEsol relaxation and search for lower states of the perfect supercell, in the DFT code (190 atoms): 35 s on one H200.", "HSEsol relaxation and search for lower states, in the DFT code, 3 runs (190 atoms): 44 to 78 s each on one H100."]}